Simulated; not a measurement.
{"series": "Adsorption of MoF6 on wurtzite ZnO(10-10)", "what_changes": "how the surface is ended", "about": "These values are gathered from the members' own records, and the series may have further members that aren't given here. A pair of members is compared in the methods that have both. The methods disagree on it if two put it in opposite orders, each by more than any stated margin, and it's otherwise too close to tell if one is within that margin. Signs are counted likewise. A percentage is null where the mean size is within the margin. Agreement between methods doesn't show that they're right.", "quantities": [{"quantity": "adsorption energy, in eV", "methods_and_checks": ["Plane-wave PAW DFT, with one adsorbate in a periodic slab's cell. A learned potential proposed the poses, r²SCAN+rVV10 relaxed the best, and the other functionals took its lowest structure, which they relaxed again on metals and left as it was elsewhere, so another form may be lower in them. Each value is for the lowest structure found in which the adsorbate stays whole, counted from the clean slab and the free adsorbate, and is negative for binding. A member that reacted in every start, or in effect in its lowest structure, is missing. Reactions weren't searched for and no barrier was calculated, so a member with no remark on a lower product may be only metastable too. Members can also differ in their cell, as each one's coverage shows, and unlike surfaces in their slab's thickness and in how fully they're ended."], "members": [{"member": "bare wurtzite ZnO(10-10)", "note": "0.7 per nm²; Mo bonded to the surface's O at 1.80 Å, with 1 Zn–O bond of the slab opened; the search also met a lower product of a reaction, at -2.94 eV in r²SCAN+rVV10; its class is unchecked against measurements", "r²SCAN+rVV10": -2.34, "rev-vdW-DF2": -1.72, "RPBE-D3": -1.79, "HSE06-D3": -2.17, "ωB97M-V": -2.38}, {"member": "fluorinated wurtzite ZnO(10-10), with 11.9 F per nm²", "note": "0.7 per nm²; Mo bonded to the surface's O at 1.70 Å, with 1 Mo–F bond much stretched, with 3 Zn–O bonds of the slab opened, reaching below the outermost atoms; counted from a metastable form of the clean slab; the search also met a lower product of a reaction, at -1.88 eV in r²SCAN+rVV10; its class is unchecked against measurements; its own record has a doubt", "r²SCAN+rVV10": -1.22, "rev-vdW-DF2": -0.31, "RPBE-D3": -0.02, "HSE06-D3": -0.81, "ωB97M-V": -1.26}, {"member": "hydroxylated wurtzite ZnO(10-10), with 3.0 terminal OH, 3.0 bridging OH and 3.0 H₂O per nm²", "note": "0.7 per nm²; Mo bonded to the surface's O at 1.75 Å, hydrogen-bonded, with 2 O–H bonds of the slab opened; the search also met a lower product of a reaction, at -2.39 eV in r²SCAN+rVV10; its class is unchecked against measurements", "r²SCAN+rVV10": -1.83, "rev-vdW-DF2": -1.31, "RPBE-D3": -1.16, "HSE06-D3": -1.71, "ωB97M-V": -1.88}], "agreement": {"margin": 0.05, "all methods": {"on_each_member's_sign": {"agree": 2, "disagree": 0, "too_close_to_tell": 1}, "on_each_pair's_order": {"agree": 3, "disagree": 0}}, "rev-vdW-DF2 against r²SCAN+rVV10": {"on_each_member's_sign": {"agree": 3, "disagree": 0}, "on_each_pair's_order": {"agree": 3, "disagree": 0}, "mean_difference": 0.683, "mean_absolute_difference_as_percent_of_the_mean_size": 38.0, "mean_absolute_difference_in_changes_between_members_as_percent_of_their_mean_size": 34.8}, "RPBE-D3 against r²SCAN+rVV10": {"on_each_member's_sign": {"agree": 2, "disagree": 0, "too_close_to_tell": 1}, "on_each_pair's_order": {"agree": 3, "disagree": 0}, "mean_difference": 0.807, "mean_absolute_difference_as_percent_of_the_mean_size": 44.9, "mean_absolute_difference_in_changes_between_members_as_percent_of_their_mean_size": 58.0}, "HSE06-D3 against r²SCAN+rVV10": {"on_each_member's_sign": {"agree": 3, "disagree": 0}, "on_each_pair's_order": {"agree": 3, "disagree": 0}, "mean_difference": 0.233, "mean_absolute_difference_as_percent_of_the_mean_size": 13.0, "mean_absolute_difference_in_changes_between_members_as_percent_of_their_mean_size": 25.9}, "ωB97M-V against r²SCAN+rVV10": {"on_each_member's_sign": {"agree": 3, "disagree": 0}, "on_each_pair's_order": {"agree": 3, "disagree": 0}, "mean_difference": -0.0433, "mean_absolute_difference_as_percent_of_the_mean_size": 2.4, "mean_absolute_difference_in_changes_between_members_as_percent_of_their_mean_size": 0.9}}}]}